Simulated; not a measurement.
{"property": "nucleation of a metal on a surface: a small cluster, flat against heaped", "metal": "Ag", "atoms": 5, "substrate": "Cu(111)", "series": ["Ag clusters on Cu(111), by the number of atoms", "Clusters of 5 atoms on Cu(111), by the metal", "Clusters of 5 Ag atoms, by the substrate"], "slab": "The slab was cut from the bulk crystal, and its lowest 32 atoms are held. Its cell has 64 atoms.", "method": "Plane-wave PAW DFT, with a dipole correction, a 3×3 k-mesh and 0.15 eV of Gaussian smearing, from which the energies are extrapolated to none. r²SCAN+rVV10 (cutoff 450 eV) chose the structures. RPBE (420 eV) and PBEsol (420 eV) relaxed those again wherever they give a value, with no wider search. Each of these has its own lattice constant. In the DFT code each final energy had a search for lower electronic states with collinear spins, which doesn't try every magnetic order. There is no spin–orbit, zero-point or thermal term, and no vibrations were calculated. The free atom is in each method's lowest state, which needn't be the real atom's.", "search": "The learned potentials PET-MAD-S v1.6.0 and PET-OMat-S v1.0.0 (with D3) relaxed 200 random, grown and altered starts, and any that split or came within 4.3 Å of its periodic image was dropped. r²SCAN+rVV10 at 450 eV on a 2×2 k-mesh shifted off Γ began to relax 20 of their low structures, and went on with 6, of which 3 had the full settings. A potential also chose some of the relaxations' steps, but every structure here ends on DFT's own forces (at most 0.06 eV/Å, or 0.08 in the other relaxed methods).", "definitions": "A cluster is heaped if an atom sits on top of others, or stands over 1.2 Å above one and clearly further from the slab, so an upright one counts. Any other is called flat, and can be tilted, puckered or even three-dimensional. Either may be a saddle. One under which a bond of the slab has parted counts apart, as reacted. Reactions, alloying and defects weren't searched for. But for their difference, the energies are of the lower of flat and heaped, and a positive binding is a gain.", "known_errors": "This method missed our own marks against measurements. In r²SCAN+rVV10, dimers' binding on metals had a median error of 47% (0.09 eV; always guessing the measured median gives 34%), too strong in 6 of 14, with the right sign in 10 of 11 changes over 0.1 eV. Lone atoms' binding, nearly all on metals, had a median error of 26% (0.53 eV; always guessing the measured median gives 15%), too strong in 21 of 26, with the right sign in 48 of 62 changes over 0.1 eV. Whether the flat cluster of six is the lower gave the observed wetting in 50 of 59 pairs, and wrongly said 'wets' in 9 and 'does not wet' in 0, while guessing that metals alone are wetted gets 50. No nitride, silica or passivated face was among these. A search of twice the effort from another seed, on 25 random pairs of this sort, ended over 0.1 eV lower for 8 of 129 structures and as much higher for 1 (by at most 1.2 eV, or 11% of that one's binding against free atoms). It found 6 forms that the first hadn't, and missed 3. With a denser mesh (and a metal one layer thicker) or a wider sheet, the binding per atom of 12 clusters of four against free atoms moved by at most 0.09 eV (2%). Heaped less flat moved by at most 0.11 eV (10% of its mean size), but for one case whose new search missed the lowest heap, by 2.0 eV.", "energies_eV": {"heaped less flat, for the whole cluster (positive if flat is lower)": {"r²SCAN+rVV10": 0.54, "RPBE": 0.25, "PBEsol": 0.48}, "binding per atom, against lone adatoms": {"r²SCAN+rVV10": 0.18, "RPBE": 0.06, "PBEsol": 0.2}, "binding of the last atom, against a lone adatom": {"r²SCAN+rVV10": 0.35, "RPBE": 0.15, "PBEsol": 0.37}, "energy per atom over the bulk metal": {"r²SCAN+rVV10": 0.26, "RPBE": 0.11, "PBEsol": 0.26}, "binding per atom, against free atoms": {"r²SCAN+rVV10": 2.91, "RPBE": 1.9, "PBEsol": 2.83}, "binding against two clusters, of 3 and 2 atoms": {"r²SCAN+rVV10": 0.52, "RPBE": 0.26, "PBEsol": 0.56}}, "agreement_on_the_sign": {"heaped less flat, for the whole cluster (positive if flat is lower)": "all 3 methods agree", "binding per atom, against lone adatoms": "all 3 methods agree"}, "structures_in_r²SCAN+rVV10": {"surface_cell_ang": [[10.07, 0.0], [5.04, 8.72]], "flat": {"shape": "planar", "raised_atoms": 0, "distances_between_neighbours_ang": [2.78, 2.78, 2.8, 2.8, 2.8, 2.84, 2.84], "each_atom's_nearest_in_the_slab_ang": ["Cu 2.62, Cu 2.63, Cu 2.70", "Cu 2.55, Cu 2.61, Cu 2.70", "Cu 2.56, Cu 2.61, Cu 2.70", "Cu 2.51, Cu 2.62, Cu 2.68", "Cu 2.51, Cu 2.63, Cu 2.67"], "heights_over_the_clean_slab's_highest_atom_but_H_ang": [2.2, 2.15, 2.15, 2.11, 2.11], "largest_move_of_a_slab_atom_but_H_ang": 0.1, "bader_charge_e": -0.11, "atoms'_Hirshfeld_moments_muB": [0.0, 0.0, 0.0, 0.0, 0.0], "moment_of_the_cell_muB": 0.0, "work_function_eV": 4.03, "binding_within_the_cluster_lifted_off_and_frozen_eV": 6.77, "binding_of_that_frozen_cluster_to_the_slab_eV": 7.79, "distance_to_its_periodic_image_ang": 4.5, "atoms_from_its_middle_ang": ["Ag 0.87 0.50 0.06", "Ag -1.97 0.47 0.01", "Ag -0.57 -1.95 0.01", "Ag -0.56 2.89 -0.04", "Ag 2.23 -1.92 -0.04"], "nearest_slab_atoms_ang": ["Cu -0.47 4.13 -2.22", "Cu 3.35 -2.47 -2.22", "Cu -3.04 -0.30 -2.18", "Cu -1.78 -2.49 -2.18", "Cu 0.79 -2.50 -2.15", "Cu -1.77 1.93 -2.16", "Cu 0.80 1.94 -2.14", "Cu 2.07 -0.28 -2.14", "Cu -0.51 -0.29 -2.12", "Cu -2.98 4.09 -2.08"]}, "heaped": {"shape": "three-dimensional", "raised_atoms": 1, "distances_between_neighbours_ang": [2.76, 2.76, 2.76, 2.76, 2.82, 2.82, 2.84, 2.84], "each_atom's_nearest_in_the_slab_ang": ["Cu 4.29", "Cu 2.56, Cu 2.61, Cu 2.66", "Cu 2.56, Cu 2.61, Cu 2.67", "Cu 2.56, Cu 2.61, Cu 2.67", "Cu 2.56, Cu 2.61, Cu 2.66"], "heights_over_the_clean_slab's_highest_atom_but_H_ang": [4.04, 2.13, 2.14, 2.14, 2.13], "largest_move_of_a_slab_atom_but_H_ang": 0.07, "bader_charge_e": -0.05, "atoms'_Hirshfeld_moments_muB": [0.0, 0.0, 0.0, 0.0, 0.0], "moment_of_the_cell_muB": 0.0, "work_function_eV": 4.13, "binding_within_the_cluster_lifted_off_and_frozen_eV": 6.23, "binding_of_that_frozen_cluster_to_the_slab_eV": 7.78, "distance_to_its_periodic_image_ang": 6.3, "atoms_from_its_middle_ang": ["Ag 0.00 0.00 1.52", "Ag -1.93 -0.51 -0.38", "Ag 1.93 0.51 -0.38", "Ag 0.52 -1.93 -0.38", "Ag -0.52 1.93 -0.38"], "nearest_slab_atoms_ang": ["Cu -3.17 -1.11 -2.54", "Cu -0.62 3.31 -2.54", "Cu 0.65 -3.31 -2.53", "Cu 3.19 1.10 -2.53", "Cu -0.63 -1.12 -2.57", "Cu 0.65 1.11 -2.57", "Cu -1.90 1.10 -2.51", "Cu 1.92 -1.11 -2.50"]}}, "lone_adatom": {"binding_against_the_free_atom_eV": {"r²SCAN+rVV10": 2.73, "RPBE": 1.85, "PBEsol": 2.62}, "in_r²SCAN+rVV10": {"each_atom's_nearest_in_the_slab_ang": ["Cu 2.54, Cu 2.54, Cu 2.54"], "heights_over_the_clean_slab's_highest_atom_but_H_ang": [2.05], "largest_move_of_a_slab_atom_but_H_ang": 0.03, "bader_charge_e": 0.02, "atoms'_Hirshfeld_moments_muB": [0.0], "moment_of_the_cell_muB": 0.0, "work_function_eV": 4.4}}, "free_atom's_unpaired_electrons": {"r²SCAN+rVV10": 1.0, "RPBE": 1.0, "PBEsol": 1.0}, "bulk_metal_cohesive_energy_eV": {"r²SCAN+rVV10": 3.17, "RPBE": 2.02, "PBEsol": 3.09}, "clean_slab_in_r²SCAN+rVV10": {"work_function_eV": 4.93}, "other_runs": "Those of the lone adatom, the clean slab and the other references are in this pair's record of two atoms, and each smaller cluster's in its own.", "run_times": ["search for a cluster's structures on the learned potential PET-MAD-S v1.6.0 (69 atoms): 280 s on 8 vCPUs (AMD EPYC).", "search for a cluster's structures on the learned potential PET-OMat-S v1.0.0 (69 atoms): 192 s on 8 vCPUs (AMD EPYC).", "r²SCAN+rVV10 points of a first look at a cluster (first steps chosen on PET-MAD-S v1.6.0, corrected to them), in the DFT code, 11 runs (69 atoms): 61 to 208 s each on 8 vCPUs (AMD EPYC, Intel Xeon).", "r²SCAN+rVV10 points of a first look at a cluster (first steps chosen on PET-OMat-S v1.0.0, corrected to them), in the DFT code, 9 runs (69 atoms): 58 to 124 s each on 8 vCPUs (AMD EPYC, Intel Xeon).", "r²SCAN+rVV10 points that relax a cluster, with the search for lower states (first steps chosen on PET-MAD-S v1.6.0, corrected to them), in the DFT code, 2 runs (69 atoms): 453 to 534 s each on 16 vCPUs (AMD EPYC).", "r²SCAN+rVV10 points that relax a cluster, with the search for lower states (first steps chosen on PET-OMat-S v1.0.0, corrected to them), in the DFT code (69 atoms): 736 s on 16 vCPUs (Intel Xeon).", "RPBE points that relax a cluster, with the search for lower states (first steps chosen on PET-MAD-S v1.6.0, corrected to them), in the DFT code, 2 runs (69 atoms): 257 to 281 s each on 16 vCPUs (AMD EPYC).", "PBEsol points that relax a cluster, with the search for lower states (first steps chosen on PET-MAD-S v1.6.0, corrected to them), in the DFT code, 2 runs (69 atoms): 215 to 217 s each on 16 vCPUs (AMD EPYC).", "r²SCAN+rVV10 single points of a cluster lifted off its slab, with the search for lower states, in the DFT code, 2 runs (5 atoms): 60 to 140 s each on 8 vCPUs (AMD EPYC, Intel Xeon)."]}